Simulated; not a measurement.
{"interface": "coincidence interface of Mo(110) with bcc Ta(110)", "series": ["Clean interfaces of Mo(110) with liners and caps", "Clean interfaces of conductors with bcc Ta(110)"], "method": "Plane-wave PAW r²SCAN in our DFT code, at 0 K, with a smooth cutoff centred on 450 eV. The cell is a superlattice of 87 atoms and 63 Å², with no vacuum. The wire, Mo, has its own lattice, and its partner is strained to fit. The atoms and the period were relaxed with 3×3 k-points in the plane and 0.25 eV of Gaussian smearing. The works are from single points with 5×5 k-points and 0.2 eV, extrapolated to no smearing, each with a search for lower electronic states, magnetic ones included. The superlattice's k-points are staggered along z on purpose, for which our DFT code can warn of an asymmetric mesh. A parted cell has 13 Å of vacuum and a dipole correction, and was shaken and relaxed, with the atoms at the superlattice's second interface held. No reconstruction of a bare face was searched for. r²SCAN+rVV10, PBEsol and RPBE are single points on those structures, scaled to their own volumes of Mo.", "search": "The learned potentials PET-MAD-XS and PET-MAD proposed forms of a slab, in two independent searches. They made 62 relaxations and 96 short anneals, over translations of one crystal and over the number of Mo atoms at the interface. DFT's low forms then had 4 anneals of 20 ps on another learned potential. The orientation and the partner's termination were chosen, and not searched. The interface was kept sharp, so mixing and reaction weren't tried. r²SCAN relaxed 4 of the forms. The lowest (on the finer mesh, where several were close), or a more symmetric one within 0.03 eV of it, was closed into the superlattice, whose second interface is as cut. That was relaxed again when shaken, and with the potential's likeliest vacancies and extra Mo atoms. That led to a lower form once, and the last is given.", "known_errors": "On the same structures of nine interfaces with small repeats and no magnetic metal, two of them with compound wires, VASP's r²SCAN (with rVV10 for one), on other k-points, gave works of separation within 0.05 J/m², and within 1.4%, of our DFT code's. In 12 interfaces with elemental wires that were drawn at random, and in five on SiO2, further anneals of twice the length, from another seed, found no form over 0.05 eV lower. No conductor's thickness was tested. A real liner is often amorphous, off its formula, oxidised or mixed with the wire, and a small cell has no widely spaced misfit dislocations.", "lab_check": "This sort missed its lab check, of works of adhesion. Differences between pairs were off by 1.35 J/m², or 143% of their measured size. Ours was the weakest of the one to three interfaces that we calculated for a pair. Those are at 0 K, and their bare faces can be far more reactive than real ones, while most measurements were made hot.", "doubts": ["Some of these results are doubtful; see the notes after them."], "works": {"about": "The work of adhesion parts the two materials, and leaves a perfect face of Mo, for which any atoms come from or go to its bulk. Where the interface had moved the partner's atoms far, its face was also relaxed as cut, and the lower one counts. The work of separation leaves each face with the atoms that it had at the interface, in the nearest minimum, which needn't be their lowest. The last work parts the wire itself, and leaves its 10 nearest atoms in the cell on the partner, in the nearest minimum. The cut just behind its first, partial layer wasn't tried, and may be weaker.", "work_of_adhesion_J_m2": {"r²SCAN": 5.01, "r²SCAN+rVV10": 5.64, "PBEsol": 5.13, "RPBE": 4.3}, "work_of_separation_J_m2": {"r²SCAN": 5.29, "r²SCAN+rVV10": 5.94, "PBEsol": 5.44, "RPBE": 4.54}, "work_of_parting_within_the_wire_J_m2": {"r²SCAN": 6.02, "r²SCAN+rVV10": 6.71, "PBEsol": 6.23, "RPBE": 5.24}, "weaker_cut_by_the_works_of_separation_and_of_parting": {"between the materials": ["r²SCAN", "r²SCAN+rVV10", "PBEsol", "RPBE"]}}, "r²SCAN": {"surface_cells_of_wire_and_partner": [9, 8], "angle_between_their_shortest_lattice_vectors_deg": 19.5, "wire_strain_percent": 0, "partner_principal_strains_percent": [1.1, 1.1], "wire_thickness_A": 13.6, "partner_thickness_A": 9.3, "wire_atoms_in_a_full_layer": 9, "wire_atoms_added_at_the_interface": 1, "wires_outer_layers": [{"atoms": 1, "spacing_from_the_partners_first_layer_A": 0.08}, {"atoms": 9, "spacing_from_the_partners_first_layer_A": 2.32}], "pairs_across_the_interface": {"Mo-Ta": {"shortest_A": 2.66, "within_3.89_A": {"pairs_per_nm2": 64.9, "mean_A": 3.0}}}, "layers": {"the wire's first layer": {"Mo": {"atoms": 1, "bader_charge_e": -0.51, "range_of_heights_A": 0.0}}, "the wire's second layer": {"Mo": {"atoms": 9, "bader_charge_e": -0.12, "range_of_heights_A": 0.02}}, "the partner's first layer": {"Ta": {"atoms": 8, "bader_charge_e": 0.15, "range_of_heights_A": 0.11}}, "the wire's middle": {"Mo": {"atoms": 18, "bader_charge_e": 0.0}}, "the partner's middle": {"Ta": {"atoms": 16, "bader_charge_e": 0.03}}}, "work_functions_of_the_bare_faces_eV": {"wire": 4.58, "partner, as strained": 4.81}, "with_more_or_fewer_of_the_wires_atoms": {"about": "These are on the relaxations' mesh, with atoms taken from or given to bulk Mo. The search's slabs have only about 8 Å of the wire, with a free face, and could slide and rebuild. The defects began in the wire's first two layers, and were relaxed with the period and the second interface held, so the two can differ.", "lowest_formation_energy_found_in_the_superlattice_eV": {"vacancy": 1.02}, "lowest_slab_found_by_atoms_added_eV": {"-1": 1.28, "0": 0.0, "+1": 3.74}}}, "structure": {"about": "The superlattice's repeat, relaxed in r²SCAN, in Å. The interface is at z = 11.46, with the wire below it, and x is the wire's [-111].", "cell": [[8.186, 0.0, 0.0], [-2.729, 7.718, 0.0], [-0.627, 1.257, 22.919]], "atoms": ["Mo 4.058 5.861 1.287", "Mo 3.187 0.685 1.295", "Mo -0.535 3.320 1.300", "Mo 2.237 3.287 1.305", "Mo 5.891 0.715 1.307", "Mo 0.418 0.717 1.307", "Mo 1.334 5.848 1.309", "Mo -1.411 5.874 1.311", "Mo 4.953 3.296 1.318", "Mo -0.494 7.145 3.511", "Mo 1.328 2.001 3.513", "Mo 4.055 2.004 3.516", "Mo 0.419 4.576 3.517", "Mo 2.239 7.144 3.519", "Mo 6.783 1.999 3.519", "Mo 5.868 4.577 3.522", "Mo 3.145 4.575 3.527", "Mo 4.964 7.148 3.527", "Mo 4.055 5.860 5.750", "Mo 4.965 3.285 5.751", "Mo -0.493 3.287 5.751", "Mo 1.327 5.859 5.752", "Mo 5.872 0.714 5.752", "Mo 2.236 3.286 5.753", "Mo 0.415 0.714 5.754", "Mo -1.401 5.859 5.755", "Mo 3.146 0.712 5.756", "Mo -0.492 7.146 7.965", "Mo 1.326 1.998 7.975", "Mo 4.050 1.993 7.975", "Mo 2.236 7.142 7.975", "Mo 0.414 4.573 7.977", "Mo 4.966 7.143 7.977", "Mo 5.874 4.574 7.979", "Mo 6.782 1.998 7.980", "Mo 3.143 4.568 7.981", "Mo -0.483 3.274 10.181", "Mo -1.405 5.851 10.182", "Mo 4.040 5.863 10.182", "Mo 3.144 0.711 10.183", "Mo 0.433 0.691 10.184", "Mo 1.298 5.866 10.186", "Mo 5.878 0.704 10.187", "Mo 2.225 3.287 10.189", "Mo 4.967 3.292 10.199", "Mo 5.797 4.463 12.432", "Ta 4.119 2.090 12.467", "Ta 6.899 1.927 12.474", "Ta 3.042 4.659 12.479", "Ta 4.993 7.009 12.494", "Ta 0.283 4.549 12.505", "Ta 2.193 7.228 12.534", "Ta 1.417 1.984 12.537", "Ta -0.504 7.124 12.580", "Ta -1.858 5.181 14.935", "Ta -2.054 8.045 14.971", "Ta 0.903 5.981 14.971", "Ta 3.403 1.090 14.979", "Ta 3.552 6.940 15.018", "Ta 0.715 3.160 15.029", "Ta 6.072 2.184 15.031", "Ta 3.583 3.973 15.037", "Ta 4.858 3.117 17.266", "Ta -0.578 4.092 17.268", "Ta 4.890 6.022 17.269", "Ta -0.596 6.979 17.278", "Ta 2.111 7.927 17.282", "Ta 7.547 1.196 17.286", "Ta 2.090 2.155 17.292", "Ta 2.164 5.054 17.295", "Ta 3.364 1.287 19.558", "Ta -1.836 4.964 19.558", "Ta 0.764 3.126 19.567", "Ta -2.021 7.843 19.581", "Ta 0.819 6.128 19.581", "Ta 6.138 2.074 19.581", "Ta 3.575 4.180 19.581", "Ta 3.491 6.987 19.611", "Mo 5.173 5.881 21.932", "Mo 1.683 8.348 21.932", "Mo 4.360 8.436 21.977", "Mo 2.494 5.797 21.977", "Mo 6.141 3.328 22.010", "Mo -1.053 8.415 22.010", "Mo -0.281 5.822 22.010", "Mo 3.439 3.192 22.010", "Mo 0.693 3.268 22.154"]}, "notes_on_the_results": {"doubts": ["The searches didn't all end on one form, so a lower one may have been missed.", "One added Mo atom has entered the first layer of Ta, so this interface isn't quite sharp, and further mixing wasn't tried."]}, "run_times": ["search for the interface's forms with the learned potentials PET-MAD-XS and PET-MAD, 2 runs (68 atoms): 244 to 254 s each on 16 vCPUs (AMD EPYC, Intel Xeon).", "r²SCAN relaxation of a bulk crystal, in our DFT code, 2 runs (2 atoms): 8 to 9 s each on 8 vCPUs (AMD EPYC).", "r²SCAN relaxation, in our DFT code, 5 runs (67 to 86 atoms): 49 to 81 s each on 16 vCPUs (AMD EPYC).", "anneals by molecular dynamics, and relaxations with a learned potential, and not DFT (68 atoms): 297 s on one shared H100.", "search for the second interface's translation with the learned potential PET-MAD (86 atoms): 34 s on 8 vCPUs (AMD EPYC).", "r²SCAN relaxation, in our DFT code, 15 runs (85 to 87 atoms): 11 to 38 s each on one H200.", "search for vacancies and extra atoms with the learned potential PET-MAD, 2 runs (86 to 87 atoms): 137 to 147 s each on 16 vCPUs (AMD EPYC).", "r²SCAN single point, in our DFT code, 8 runs (86 to 87 atoms): 9 to 53 s each on one H200.", "r²SCAN+rVV10 relaxation of a bulk crystal, in our DFT code (2 atoms): 11 s on 8 vCPUs (AMD EPYC).", "r²SCAN+rVV10 single point, in our DFT code, 5 runs (86 to 87 atoms): 32 to 55 s each on one H200.", "PBEsol relaxation of a bulk crystal, in our DFT code (2 atoms): 7 s on 8 vCPUs (AMD EPYC).", "PBEsol single point, in our DFT code, 5 runs (86 to 87 atoms): 18 to 33 s each on one H200.", "RPBE relaxation of a bulk crystal, in our DFT code (2 atoms): 9 s on 8 vCPUs (AMD EPYC).", "RPBE single point, in our DFT code, 5 runs (86 to 87 atoms): 23 to 28 s each on one H200."]}